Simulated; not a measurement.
{"material": "P-4m2 Ga₂AsP(001) [zincblende (100)] on I-4 ZnGa₂Se₄(100)", "family": "junctions of semiconductors and insulators", "design": {"substrate": "ZnGa2Se4", "film": "Ga2AsP", "fit": 1}, "method": "One abrupt interface between two stoichiometric slabs in vacuum, at 0 K, with the film strained to the substrate. Indices are on the axes of each space group's standard setting. Each crystal was relaxed beforehand in r²SCAN+rVV10 in VASP. The learned potential PET-MAD ranked its faces and endings, and with D3 chose the arrangement, and but for magnetic metals and some other magnets set the film's thinning and inner displacements and each slab's far face, which DFT holds as they are. r²SCAN+rVV10 in our DFT code (PAW, 480 eV, dipole correction) relaxed up to 6 Å on each side of the interface, and the same atoms of each slab alone, for up to three pairs of endings. The values are those of the pair with the highest work of separation less the cost of its two cuts, which is the potential's less what the bare slabs gain in DFT. Band edges are those of the unstrained bulk crystals in HSE06, plus any spin–orbit shift from r²SCAN in VASP, lined up by the atoms' potentials in each slab's middle, and followed to the interface along any field there.", "check_against_measurements": {"summary": "The valence offsets were compared with published measurements on 103 pairs, whatever face was measured, and the conduction offsets on 40, many of them derived from measured gaps. They were 0.91 and 0.93 eV off (root mean square). Half of the valence offsets were within 0.38 eV, but 19 missed by over 1 eV, and the worst by 3.9 eV. Sorted afterwards, those with a face that is said to be made neutral by a partly filled plane, or with a warning of a field, did no better than predicting no change, and those with a gap of over 6 eV were about 1.2 eV off. The work and the dipole are unchecked. About a fifth of the library was added after this comparison: most of its magnets, ordered alloys and semimetals, every crystal of over 24 atoms, and those with Pr, Nd or a noble gas.", "properties": {"valence offset": {"bar": "missed, with a mean error in a change of 0.92 eV, against a bar of 0.35 and 1.76 for predicting no change", "least_change_taken_as_resolved": "0.95 eV"}, "conduction offset": {"bar": "missed, with a mean error in a change of 0.70 eV, against a bar of 0.35 and 1.42 for predicting no change", "least_change_taken_as_resolved": "0.95 eV"}}}, "warnings": ["Under this face, Ga₂AsP's ordered cell has planes with unlike shares of As and P, where a random alloy's are alike. So its bare levels and the values belong to this ordering and ending, and needn't be the alloy's.", "Ga₂AsP is a small ordered cell, which stands for a crystal whose mixed atoms are usually disordered. Its gap and band edges may differ from a random one's by a few tenths of an eV.", "Nothing tests how far the two crystals would react in time, or whether this interface could be grown. Other faces, endings or oxygen contents can give very different values."], "caution": "Some of these results are doubtful; see the notes after them.", "substrate": {"formula": "ZnGa2Se4", "space_group": "I-4", "lattice_lengths_A": [5.533, 5.533, 10.876], "face": "(100)", "cells_in_the_ending": 1, "outer_planes_before_relaxing": "Se₂, ZnGa₂ at 1.5 Å, Se₄ at 2.9 Å (the cut goes through a plane of Se₄, and leaves it partly filled, with Se₂)", "on_the_relaxed_bare_face": "each element's outermost atom lies at a depth of 0.0 Å for Se, 1.3 Å for Ga and 1.8 Å for Zn", "hse06_gap_eV": 2.43, "r2scan_rvv10_gap_without_spin_orbit_coupling_eV": 2.05, "spin_orbit_coupling_included": true, "bare_ionisation_energy_eV": 6.77, "bare_electron_affinity_eV": 4.34}, "film": {"formula": "Ga2AsP", "space_group": "P-4m2", "lattice_lengths_A": [3.912, 3.912, 5.561], "face": "(001)", "cells_in_the_ending": 2, "outer_planes_before_relaxing": "Ga, As₂ at 1.4 Å, Ga₂ at 2.9 Å", "on_the_relaxed_bare_face": "each element's outermost atom lies at a depth of 0.0 Å for Ga, 0.2 Å for As and 3.1 Å for P", "note": "The lattice lengths are the unstrained crystal's, and the bare levels the strained film's.", "hse06_gap_eV": 1.76, "r2scan_rvv10_gap_without_spin_orbit_coupling_eV": 1.45, "spin_orbit_coupling_included": true, "bare_ionisation_energy_eV": 4.9, "bare_electron_affinity_eV": 3.14}, "fit": "4 cells of Ga₂AsP(001) on 1 of ZnGa₂Se₄(100), with [1-10] along [010], in 60.2 Å² and 113 atoms; the film is strained by +0.0% and −1.7% in the plane and +0.9% along its normal", "values": {"valence_offset_eV": 1.53, "conduction_offset_eV": 0.86, "work_of_separation_J_per_m2": 0.67, "shortest_distance_across_A": 2.51, "interface_dipole_eV": -0.34, "alignment": "staggered (type II), with the lower conduction edge in ZnGa₂Se₄ and the higher valence edge in Ga₂AsP"}, "standard_errors": {}, "definitions": {"valence_offset_eV": "The film's valence edge less the substrate's.", "conduction_offset_eV": "The film's conduction edge less the substrate's.", "work_of_separation_J_per_m2": "The energy to part the interface into two relaxed slabs, with the film still strained.", "shortest_distance_across_A": "The shortest distance between an atom of the substrate and one of the film.", "interface_dipole_eV": "How far joining raises the film's levels against the substrate's, from where a common vacuum level puts them."}, "search": ["the learned potential PET-MAD, with D3's dispersion, relaxed 32 placings of 2 pairs of endings, and has a work of separation of 0.63 J/m² for this one", "ZnGa₂Se₄ ends, before relaxing and in one cell of its face, in Se₂, ZnGa₂ at 1.5 Å, Se₄ at 2.9 Å (the cut goes through a plane of Se₄, and leaves it partly filled, with Se₂)", "Ga₂AsP(001) is made neutral by a partly filled outer plane, and ends, before relaxing and in 2 cells of its face, in Ga, As₂ at 1.4 Å, Ga₂ at 2.9 Å", "Ga₂AsP's indices are on its ordered cell's axes, and its (001) is the (100) face of its parent zincblende"], "other_endings": ["in the same DFT with Ga₂AsP ending in Ga, P₂ at 1.3 Å, Ga₂ at 2.7 Å, which ranks 0.33 J/m² behind: valence offset +2.48 eV, conduction offset +1.81 eV, dipole +0.75 eV and work of separation 0.34 J/m², with a bare ionisation energy of 5.04 eV for Ga₂AsP and Ga–Se nearest across (its joined cell's furthest atom, of Ga, moved 1.18 Å; less sure, for charge in r²SCAN's own bands)"], "bonding": "shortest distance across 2.51 Å (Ga–Se, the film's atom first); contacts within 1.17 times their covalent radii and 0.7 Å of both atoms' shortest: Ga–Se 3.3 per nm² at 2.51–2.52 Å, Ga–Ga 1.7 per nm² at 2.51 Å", "structure": {"cell_A": [[5.533, 0.0, 0.0], [0.0, 10.876, 0.0], [0.0, 0.0, 56.0]], "symbols": "Se Se Zn Ga Ga Se Se Se Se Zn Ga Ga Se Se Se Se Zn Ga Ga Se Se Se Se Zn Ga Ga Se Se Se Se Zn Ga Ga Se Se Se Se Zn Ga Ga Se Se Se Se Zn Ga Ga Se Se Ga P P Ga Ga As As Ga Ga P P Ga Ga As As Ga Ga P P Ga Ga As As Ga Ga P P Ga Ga As As Ga Ga P P Ga Ga As As Ga Ga P P Ga Ga As As Ga Ga P P Ga Ga As As Ga Ga P P Ga Ga As As Ga", "substrate_atoms": 49, "positions_from_the_learned_potential_A": [[1.45, 1.27, 7.04], [4.11, 4.16, 7.15], [0.33, 0.43, 8.88], [5.2, 5.01, 8.97], [2.74, 2.65, 8.39], [4.11, 6.92, 9.91], [1.46, 9.43, 9.96], [1.4, 3.94, 10.1], [4.12, 1.5, 10.11], [2.76, 5.48, 11.42], [2.79, 10.86, 11.41], [0.01, 8.17, 11.43], [1.34, 1.43, 12.72], [4.23, 4.01, 12.75], [4.06, 9.43, 12.86], [1.44, 6.89, 12.9], [0.0, 0.0, 14.19], [0.0, 5.44, 14.19], [2.77, 2.72, 14.19], [4.1, 6.89, 15.49], [1.47, 9.43, 15.52], [1.29, 3.99, 15.63], [4.2, 1.45, 15.66], [2.77, 5.44, 16.96], [2.77, 0.0, 16.96], [0.0, 8.16, 16.96], [1.33, 1.45, 18.25], [4.24, 3.99, 18.29], [4.06, 9.43, 18.39], [1.44, 6.89, 18.43], [0.0, 0.0, 19.72], [0.0, 5.44, 19.72], [2.77, 2.72, 19.72], [4.08, 6.89, 21.05], [1.45, 9.39, 21.05], [1.3, 4.01, 21.17], [4.22, 1.42, 21.19], [2.72, 5.47, 22.55], [2.8, 10.8, 22.43], [5.53, 8.13, 22.52], [1.46, 1.45, 23.71], [4.29, 4.0, 23.7], [4.03, 9.38, 23.98], [1.34, 6.91, 24.09], [5.31, 0.28, 24.88], [5.33, 5.47, 25.35], [2.86, 2.76, 25.2], [1.54, 4.18, 26.61], [4.49, 1.65, 26.6], [0.62, 2.84, 48.96], [4.6, 6.75, 48.84], [2.17, 4.37, 48.84], [0.62, 5.56, 47.4], [3.38, 2.84, 47.41], [2.0, 6.92, 45.93], [4.76, 4.2, 45.93], [0.61, 2.84, 44.49], [3.38, 5.56, 44.49], [4.76, 6.92, 43.14], [2.0, 4.2, 43.14], [0.61, 5.56, 41.78], [3.38, 2.84, 41.78], [2.0, 6.92, 40.33], [4.76, 4.2, 40.33], [0.61, 2.84, 38.88], [3.38, 5.56, 38.88], [4.76, 6.92, 37.53], [2.0, 4.2, 37.53], [0.61, 5.56, 36.17], [3.38, 2.84, 36.17], [2.0, 6.92, 34.72], [4.76, 4.2, 34.72], [0.56, 2.8, 33.28], [3.39, 5.57, 33.26], [4.85, 6.95, 31.97], [1.92, 4.19, 31.98], [0.61, 5.55, 30.55], [3.21, 2.81, 30.58], [2.55, 6.48, 29.23], [4.26, 4.65, 29.23], [3.49, 5.68, 27.06], [0.62, 8.28, 48.96], [4.6, 1.31, 48.84], [2.17, 9.81, 48.84], [0.62, 0.12, 47.4], [3.38, 8.28, 47.41], [2.0, 1.48, 45.93], [4.76, 9.64, 45.93], [0.61, 8.27, 44.49], [3.38, 0.12, 44.49], [4.76, 1.48, 43.14], [2.0, 9.63, 43.14], [0.61, 0.12, 41.78], [3.38, 8.27, 41.78], [2.0, 1.48, 40.33], [4.76, 9.63, 40.33], [0.61, 8.27, 38.88], [3.38, 0.12, 38.88], [4.76, 1.48, 37.53], [2.0, 9.63, 37.53], [0.61, 0.12, 36.17], [3.38, 8.27, 36.17], [2.0, 1.48, 34.72], [4.76, 9.63, 34.72], [0.66, 8.31, 33.29], [3.37, 0.12, 33.24], [4.73, 1.48, 31.88], [2.02, 9.6, 31.88], [0.6, 0.08, 30.53], [3.56, 8.31, 30.56], [1.68, 1.67, 29.06], [4.97, 9.43, 28.95], [3.47, 0.3, 28.4]], "relaxed_positions_A": [[1.45, 1.27, 7.04], [4.11, 4.16, 7.15], [0.33, 0.43, 8.88], [5.2, 5.01, 8.97], [2.74, 2.65, 8.39], [4.11, 6.92, 9.91], [1.46, 9.43, 9.96], [1.4, 3.94, 10.1], [4.12, 1.5, 10.11], [2.76, 5.48, 11.42], [2.79, 10.86, 11.41], [0.01, 8.17, 11.43], [1.34, 1.43, 12.72], [4.23, 4.01, 12.75], [4.06, 9.43, 12.86], [1.44, 6.89, 12.9], [0.0, 0.0, 14.19], [0.0, 5.44, 14.19], [2.77, 2.72, 14.19], [4.1, 6.89, 15.49], [1.47, 9.43, 15.52], [1.29, 3.99, 15.63], [4.2, 1.45, 15.66], [2.77, 5.44, 16.96], [2.77, 0.0, 16.96], [0.0, 8.16, 16.96], [1.33, 1.45, 18.25], [4.24, 3.99, 18.29], [4.06, 9.43, 18.39], [1.44, 6.89, 18.43], [0.0, 0.0, 19.72], [0.0, 5.44, 19.72], [2.77, 2.72, 19.72], [4.09, 6.89, 21.03], [1.45, 9.39, 21.03], [1.3, 4.01, 21.16], [4.22, 1.42, 21.18], [2.73, 5.47, 22.56], [2.79, 10.8, 22.43], [5.55, 8.12, 22.51], [1.46, 1.45, 23.7], [4.3, 4.0, 23.68], [4.04, 9.38, 23.96], [1.36, 6.91, 24.07], [5.31, 0.29, 24.88], [5.32, 5.48, 25.36], [2.86, 2.77, 25.19], [1.55, 4.2, 26.59], [4.48, 1.66, 26.59], [0.62, 2.84, 48.95], [4.6, 6.74, 48.83], [2.16, 4.37, 48.83], [0.62, 5.56, 47.39], [3.38, 2.84, 47.4], [2.0, 6.92, 45.92], [4.76, 4.2, 45.92], [0.61, 2.83, 44.48], [3.38, 5.55, 44.48], [4.76, 6.91, 43.13], [1.99, 4.19, 43.13], [0.61, 5.55, 41.77], [3.38, 2.83, 41.77], [1.99, 6.91, 40.32], [4.76, 4.19, 40.32], [0.61, 2.83, 38.87], [3.38, 5.55, 38.87], [4.76, 6.91, 37.52], [1.99, 4.19, 37.52], [0.61, 5.55, 36.16], [3.38, 2.83, 36.16], [1.99, 6.91, 34.71], [4.76, 4.19, 34.71], [0.56, 2.8, 33.28], [3.39, 5.56, 33.25], [4.85, 6.95, 31.96], [1.92, 4.18, 31.96], [0.6, 5.55, 30.55], [3.22, 2.8, 30.58], [2.55, 6.47, 29.24], [4.27, 4.63, 29.23], [3.51, 5.69, 27.09], [0.62, 8.28, 48.95], [4.6, 1.31, 48.83], [2.16, 9.81, 48.83], [0.62, 0.12, 47.39], [3.38, 8.28, 47.4], [2.0, 1.48, 45.92], [4.76, 9.63, 45.92], [0.61, 8.27, 44.48], [3.38, 0.12, 44.48], [4.76, 1.48, 43.13], [1.99, 9.63, 43.13], [0.61, 0.12, 41.77], [3.38, 8.27, 41.77], [1.99, 1.48, 40.32], [4.76, 9.63, 40.32], [0.61, 8.27, 38.87], [3.38, 0.12, 38.87], [4.76, 1.48, 37.52], [1.99, 9.63, 37.52], [0.61, 0.12, 36.16], [3.38, 8.27, 36.16], [1.99, 1.48, 34.71], [4.76, 9.63, 34.71], [0.66, 8.31, 33.29], [3.37, 0.11, 33.24], [4.73, 1.47, 31.88], [2.02, 9.6, 31.87], [0.6, 0.08, 30.53], [3.55, 8.32, 30.56], [1.68, 1.67, 29.05], [4.98, 9.43, 28.93], [3.46, 0.29, 28.43]], "largest_force_eV_per_A": 0.042}, "notes_on_the_results": {"known_limit": "Our DFT code often warns that a k-mesh, which is shifted off Γ, lacks the crystal's symmetry. For 107 bulk crystals with that warning, the HSE06 gaps were within 0.1 eV of VASP's. Its effect on the slabs is untested. ", "warnings": ["ZnGa₂Se₄'s bare levels, and so the dipole, are those of its partly filled plane, and may be far from a real surface's. So may the line-up, where the crystals hardly bond.", "Ga₂AsP's bare levels, and so the dipole, are those of its partly filled plane, and may be far from a real surface's. So may the line-up, where the crystals hardly bond."]}, "run_times": ["structure search with the learned potential PET-MAD and D3 (113 atoms): 186 s on 16 vCPUs (Intel Xeon).", "r²SCAN+rVV10 potentials and edges of a bulk crystal in our DFT code, 2 runs (4 to 7 atoms): 7 to 11 s each on 16 vCPUs (AMD EPYC, Intel Xeon).", "HSE06 band edges of a bulk crystal in our DFT code, 2 runs (4 to 7 atoms): 6 to 11 s each on 16 vCPUs (AMD EPYC).", "r²SCAN+rVV10 relaxation of a slab in our DFT code, 5 runs (49 to 113 atoms): 57 to 386 s each on 16 vCPUs (AMD EPYC, Intel Xeon).", "r²SCAN+rVV10 single point of a slab in our DFT code, 5 runs (49 to 113 atoms): 29 to 156 s each on 16 vCPUs (AMD EPYC, Intel Xeon)."]}